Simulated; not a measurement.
{"formula": "Ba9SrTi10O30", "space_group": "P4", "property": "a calculation that gave no result", "of": "the electronic and static permittivities, Born charges and optical vibrations at Γ", "method": {"name": "the dielectric response, starting from the crystal as relaxed in B3LYP", "program": "our DFT code", "in_general": "Perturbation theory gives the electronic permittivity and Born charges, without dispersion corrections. Where it can't take the ground state's functional, the crystal is relaxed in another. Harmonic vibrations give the ions' part. Against measurements, r²SCAN's electronic permittivity was typically 5% off (HSE06's 2%), at worst 31% high or 66% low, and the top frequency 3%. Across 120 crystals, r²SCAN's static permittivity was typically 4% off below 20, and 21% above. Our DFT code gives the electrons' response and force constants. A repeat uses VASP. Our own scripts take slopes where VASP gives only forces or Berry phases, impose symmetry and sum rules, find the modes, and apply Gonze and Lee's formulas.", "caveats": ["The real crystal has Ba and Sr at random. This is an ordered model of it, in a supercell of ten formula units."]}, "notes": ["Its times may leave out other runs that it had begun."], "structure": {"cell": {"a": 8.837, "c": 8.655}, "sites": [["Ba", "1a", 0, 0, 0], ["Ba", "4d", 0.1999, 0.4009, -0.0027], ["Ba", "4d", 0.1993, 0.4003, 0.4996], ["Sr", "1a", 0, 0, 0.4779], ["Ti", "1b", 0.5, 0.5, 0.2429], ["Ti", "1b", 0.5, 0.5, 0.7387], ["Ti", "4d", 0.1003, 0.7003, 0.2434], ["Ti", "4d", 0.0987, 0.7035, 0.7386], ["O", "1b", 0.5, 0.5, 0.037], ["O", "1b", 0.5, 0.5, 0.5335], ["O", "2c", 0, 0.5, 0.2731], ["O", "2c", 0, 0.5, 0.7648], ["O", "4d", 0.0987, 0.1977, 0.2735], ["O", "4d", 0.0995, 0.2001, 0.7727], ["O", "4d", 0.0999, 0.6998, 0.0379], ["O", "4d", 0.0978, 0.7091, 0.5335], ["O", "4d", 0.3003, 0.601, 0.272], ["O", "4d", 0.3, 0.6013, 0.7675]], "relaxed_in": "B3LYP", "starting_structure": "a guess, made by putting Sr on some of the Ba sites of a supercell of BaTiO3"}, "notes_on_the_results": {"notes": ["It was stopped before it finished."]}, "run_times": {"this_calculation": ["Our DFT code, B3LYP DFPT Γ-point phonons with their ground state, unfinished (50 atoms, 8 k-points): 5.8 h on 16 vCPUs (AMD EPYC)."]}}